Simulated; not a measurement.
{"material": "P6₃/mmc WSe₂(0001) on P4₂/mnm MgF₂(101)", "family": "junctions of semiconductors and insulators", "design": {"substrate": "MgF2", "film": "WSe2", "fit": 1}, "method": "One abrupt interface between two stoichiometric slabs in vacuum, at 0 K, with the film strained to the substrate. Indices are on the axes of each space group's standard setting. Each crystal was relaxed beforehand in r²SCAN+rVV10 in VASP. The learned potential PET-MAD ranked its faces and endings, and with D3 chose the arrangement, and but for magnetic metals and some other magnets set the film's thinning and inner displacements and each slab's far face, which DFT holds as they are. r²SCAN+rVV10 in our DFT code (PAW, 480 eV, dipole correction) relaxed up to 6 Å on each side of the interface, and the same atoms of each slab alone, for up to three pairs of endings. The values are those of the pair with the highest work of separation less the cost of its two cuts, which is the potential's less what the bare slabs gain in DFT. Band edges are those of the unstrained bulk crystals in HSE06, plus any spin–orbit shift from r²SCAN in VASP, lined up by the atoms' potentials in each slab's middle, and followed to the interface along any field there.", "check_against_measurements": {"summary": "The valence offsets were compared with published measurements on 103 pairs, whatever face was measured, and the conduction offsets on 40, many of them derived from measured gaps. They were 0.91 and 0.93 eV off (root mean square). Half of the valence offsets were within 0.38 eV, but 19 missed by over 1 eV, and the worst by 3.9 eV. Sorted afterwards, those with a face that is said to be made neutral by a partly filled plane, or with a warning of a field, did no better than predicting no change, and those with a gap of over 6 eV were about 1.2 eV off. The work and the dipole are unchecked. About a fifth of the library was added after this comparison: most of its magnets, ordered alloys and semimetals, every crystal of over 24 atoms, and those with Pr, Nd or a noble gas.", "properties": {"valence offset": {"bar": "missed, with a mean error in a change of 0.92 eV, against a bar of 0.35 and 1.76 for predicting no change", "least_change_taken_as_resolved": "0.95 eV"}, "conduction offset": {"bar": "missed, with a mean error in a change of 0.70 eV, against a bar of 0.35 and 1.42 for predicting no change", "least_change_taken_as_resolved": "0.95 eV"}}}, "warnings": ["Nothing tests how far the two crystals would react in time, or whether this interface could be grown. Other faces, endings or oxygen contents can give very different values."], "caution": "Some of these results are doubtful; see the notes after them.", "substrate": {"formula": "MgF2", "space_group": "P4_2/mnm", "lattice_lengths_A": [4.586, 4.586, 3.027], "face": "(101)", "cells_in_the_ending": 1, "outer_planes_before_relaxing": "F₂, Mg₂ at 0.8 Å, F₂ at 1.5 Å, F₂ at 2.5 Å", "on_the_relaxed_bare_face": "each element's outermost atom lies at a depth of 0.0 Å for F and 0.8 Å for Mg", "hse06_gap_eV": 9.63, "r2scan_rvv10_gap_without_spin_orbit_coupling_eV": 8.14, "spin_orbit_coupling_included": false, "bare_ionisation_energy_eV": 10.65, "bare_electron_affinity_eV": 1.02}, "film": {"formula": "WSe2", "space_group": "P6_3/mmc", "lattice_lengths_A": [3.299, 3.299, 13.083], "face": "(0001)", "cells_in_the_ending": 1, "outer_planes_before_relaxing": "Se, W at 1.7 Å", "on_the_relaxed_bare_face": "each element's outermost atom lies at a depth of 0.0 Å for Se and 1.7 Å for W", "note": "The lattice lengths are the unstrained crystal's, and the bare levels the strained film's.", "hse06_gap_eV": 1.42, "r2scan_rvv10_gap_without_spin_orbit_coupling_eV": 1.12, "spin_orbit_coupling_included": true, "bare_ionisation_energy_eV": 5.11, "bare_electron_affinity_eV": 3.7}, "fit": "8 cells of WSe₂(0001) on 3 of MgF₂(101), with [1-100] along [10-1], in 75.6 Å² and 240 atoms; the film is strained by +4.3% and −3.8% in the plane and +0.3% along its normal", "values": {"valence_offset_eV": 5.54, "conduction_offset_eV": -2.68, "work_of_separation_J_per_m2": 0.28, "shortest_distance_across_A": 3.11, "interface_dipole_eV": 0.0, "alignment": "straddling (type I), with the lower conduction edge in WSe₂ and the higher valence edge in WSe₂"}, "standard_errors": {}, "definitions": {"valence_offset_eV": "The film's valence edge less the substrate's.", "conduction_offset_eV": "The film's conduction edge less the substrate's.", "work_of_separation_J_per_m2": "The energy to part the interface into two relaxed slabs, with the film still strained.", "shortest_distance_across_A": "The shortest distance between an atom of the substrate and one of the film.", "interface_dipole_eV": "How far joining raises the film's levels against the substrate's, from where a common vacuum level puts them."}, "search": ["the learned potential PET-MAD, with D3's dispersion, relaxed 32 placings, and has a work of separation of 0.23 J/m² for this one", "MgF₂ ends, before relaxing and in one cell of its face, in F₂, Mg₂ at 0.8 Å, F₂ at 1.5 Å, F₂ at 2.5 Å", "WSe₂ ends, before relaxing and in one cell of its face, in Se, W at 1.7 Å"], "other_endings": [], "bonding": "shortest distance across 3.11 Å (Se–F, the film's atom first); contacts within 1.17 times their covalent radii and 0.7 Å of both atoms' shortest: none", "structure": {"cell_A": [[0.0, 5.495, 0.0], [-13.759, 0.0, 0.0], [0.0, 0.0, 60.48]], "symbols": "F F Mg Mg F F F F Mg Mg F F F F Mg Mg F F F F Mg Mg F F F F Mg Mg F F F F Mg Mg F F F F Mg Mg F F F F Mg Mg F F F F Mg Mg F F F F Mg Mg F F F F Mg Mg F F F F Mg Mg F F F F Mg Mg F F F F Mg Mg F F F F Mg Mg F F F F Mg Mg F F F F Mg Mg F F F F Mg Mg F F F F Mg Mg F F F F Mg Mg F F F F Mg Mg F F F F Mg Mg F F F F Mg Mg F F F F Mg Mg F F Se W Se Se W Se Se W Se Se W Se Se W Se Se W Se Se W Se Se W Se Se W Se Se W Se Se W Se Se W Se Se W Se Se W Se Se W Se Se W Se Se W Se Se W Se Se W Se Se W Se Se W Se Se W Se Se W Se Se W Se Se W Se Se W Se Se W Se Se W Se Se W Se Se W Se Se W Se Se W Se", "substrate_atoms": 144, "positions_from_the_learned_potential_A": [[-7.79, 5.0, 7.68], [-8.26, 2.26, 7.68], [-9.04, 0.72, 8.47], [-7.01, 3.47, 8.47], [-5.99, 1.84, 9.13], [-5.48, 4.58, 9.13], [-7.78, 3.35, 10.26], [-8.27, 0.6, 10.26], [-9.19, 4.5, 10.97], [-6.86, 1.75, 10.97], [-5.98, 0.16, 11.73], [-5.48, 2.9, 11.73], [-7.78, 1.68, 12.74], [-8.27, 4.43, 12.74], [-9.17, 2.84, 13.51], [-6.88, 0.09, 13.51], [-5.97, 4.0, 14.27], [-5.49, 1.25, 14.27], [-7.78, 0.01, 15.27], [-8.27, 2.76, 15.27], [-9.17, 1.17, 16.03], [-6.88, 3.92, 16.03], [-5.97, 2.33, 16.8], [-5.49, 5.08, 16.8], [-7.78, 3.84, 17.79], [-8.27, 1.1, 17.79], [-9.17, 5.0, 18.56], [-6.88, 2.25, 18.56], [-5.97, 0.66, 19.32], [-5.49, 3.41, 19.32], [-7.78, 2.18, 20.32], [-8.27, 4.92, 20.32], [-9.17, 3.33, 21.09], [-6.88, 0.59, 21.09], [-5.98, 4.48, 21.86], [-5.48, 1.74, 21.86], [-7.77, 0.53, 22.87], [-8.28, 3.28, 22.87], [-9.15, 1.67, 23.62], [-6.9, 4.42, 23.62], [-5.98, 2.83, 24.35], [-5.49, 0.08, 24.34], [-7.77, 4.34, 25.46], [-8.28, 1.59, 25.47], [-9.29, 5.44, 26.11], [-6.76, 2.71, 26.13], [-5.96, 1.18, 26.91], [-5.5, 3.92, 26.91], [-3.21, 5.0, 7.68], [-3.68, 2.26, 7.68], [-4.46, 0.72, 8.47], [-2.42, 3.47, 8.47], [-1.4, 1.84, 9.13], [-0.9, 4.58, 9.13], [-3.2, 3.35, 10.26], [-3.68, 0.6, 10.26], [-4.61, 4.5, 10.97], [-2.27, 1.75, 10.97], [-1.4, 0.16, 11.73], [-0.9, 2.9, 11.73], [-3.2, 1.68, 12.74], [-3.68, 4.43, 12.74], [-4.59, 2.84, 13.51], [-2.29, 0.09, 13.51], [-1.39, 4.0, 14.27], [-0.9, 1.25, 14.27], [-3.2, 0.01, 15.27], [-3.68, 2.76, 15.27], [-4.59, 1.17, 16.03], [-2.29, 3.92, 16.03], [-1.39, 2.33, 16.8], [-0.9, 5.08, 16.8], [-3.2, 3.84, 17.79], [-3.68, 1.1, 17.79], [-4.59, 5.0, 18.56], [-2.29, 2.25, 18.56], [-1.39, 0.66, 19.32], [-0.9, 3.41, 19.32], [-3.2, 2.18, 20.32], [-3.68, 4.92, 20.32], [-4.59, 3.33, 21.09], [-2.29, 0.59, 21.09], [-1.4, 4.49, 21.86], [-0.89, 1.73, 21.86], [-3.19, 0.53, 22.87], [-3.7, 3.28, 22.87], [-4.57, 1.68, 23.62], [-2.31, 4.42, 23.62], [-1.39, 2.82, 24.34], [-0.9, 0.07, 24.34], [-3.19, 4.34, 25.47], [-3.7, 1.6, 25.46], [-4.71, 5.46, 26.12], [-2.18, 2.7, 26.11], [-1.41, 1.15, 26.9], [-0.93, 3.91, 26.9], [-12.38, 5.0, 7.68], [-12.85, 2.26, 7.68], [-13.63, 0.72, 8.47], [-11.6, 3.47, 8.47], [-10.57, 1.84, 9.13], [-10.07, 4.58, 9.13], [-12.37, 3.35, 10.26], [-12.86, 0.6, 10.26], [-0.02, 4.5, 10.97], [-11.45, 1.75, 10.97], [-10.57, 0.16, 11.73], [-10.07, 2.9, 11.73], [-12.37, 1.68, 12.74], [-12.85, 4.43, 12.74], [0.0, 2.84, 13.51], [-11.47, 0.09, 13.51], [-10.56, 4.0, 14.27], [-10.08, 1.25, 14.27], [-12.37, 0.01, 15.27], [-12.85, 2.76, 15.27], [0.0, 1.17, 16.03], [-11.47, 3.92, 16.03], [-10.56, 2.33, 16.8], [-10.08, 5.08, 16.8], [-12.37, 3.84, 17.79], [-12.85, 1.1, 17.79], [0.0, 5.0, 18.56], [-11.47, 2.25, 18.56], [-10.56, 0.66, 19.32], [-10.08, 3.41, 19.32], [-12.37, 2.18, 20.32], [-12.85, 4.92, 20.32], [0.0, 3.33, 21.09], [-11.47, 0.59, 21.09], [-10.57, 4.48, 21.86], [-10.06, 1.73, 21.86], [-12.36, 0.53, 22.87], [-12.87, 3.27, 22.87], [-13.74, 1.67, 23.62], [-11.49, 4.42, 23.62], [-10.57, 2.82, 24.34], [-10.07, 0.07, 24.34], [-12.35, 4.34, 25.48], [-12.87, 1.59, 25.47], [-0.12, 5.45, 26.13], [-11.34, 2.69, 26.12], [-10.56, 1.15, 26.9], [-10.06, 3.89, 26.89], [-1.21, 4.42, 52.8], [-13.26, 3.53, 51.14], [-1.22, 4.42, 49.48], [-13.27, 3.54, 46.13], [-1.23, 4.43, 44.47], [-13.27, 3.54, 42.81], [-1.23, 4.43, 39.56], [-13.27, 3.54, 37.9], [-1.23, 4.43, 36.23], [-13.26, 5.29, 33.02], [-1.23, 0.67, 31.38], [-13.26, 5.29, 29.71], [-4.65, 4.42, 52.8], [-2.94, 3.53, 51.14], [-4.66, 4.42, 49.48], [-2.95, 3.54, 46.13], [-4.67, 4.43, 44.47], [-2.95, 3.54, 42.81], [-4.67, 4.43, 39.56], [-2.95, 3.54, 37.9], [-4.67, 4.43, 36.23], [-2.94, 5.28, 33.04], [-4.67, 0.67, 31.39], [-2.95, 5.27, 29.72], [-2.93, 1.67, 52.8], [-1.22, 0.79, 51.14], [-2.94, 1.67, 49.48], [-1.23, 0.79, 46.13], [-2.95, 1.68, 44.47], [-1.23, 0.8, 42.81], [-2.95, 1.68, 39.56], [-1.23, 0.8, 37.9], [-2.95, 1.68, 36.23], [-1.22, 2.53, 33.03], [-2.95, 3.42, 31.39], [-1.23, 2.53, 29.73], [-8.09, 4.42, 52.8], [-6.38, 3.53, 51.14], [-8.1, 4.42, 49.48], [-6.39, 3.54, 46.13], [-8.11, 4.43, 44.47], [-6.39, 3.54, 42.81], [-8.11, 4.43, 39.56], [-6.39, 3.54, 37.9], [-8.11, 4.43, 36.23], [-6.39, 5.28, 33.04], [-8.1, 0.67, 31.38], [-6.38, 5.28, 29.73], [-6.37, 1.67, 52.8], [-4.66, 0.79, 51.14], [-6.38, 1.67, 49.48], [-4.67, 0.79, 46.13], [-6.39, 1.68, 44.47], [-4.67, 0.8, 42.81], [-6.39, 1.68, 39.56], [-4.67, 0.8, 37.9], [-6.39, 1.68, 36.23], [-4.66, 2.53, 33.04], [-6.38, 3.42, 31.38], [-4.66, 2.53, 29.73], [-11.53, 4.42, 52.8], [-9.82, 3.53, 51.14], [-11.54, 4.42, 49.48], [-9.83, 3.54, 46.13], [-11.55, 4.43, 44.47], [-9.83, 3.54, 42.81], [-11.55, 4.43, 39.56], [-9.83, 3.54, 37.9], [-11.55, 4.43, 36.23], [-9.82, 5.28, 33.02], [-11.54, 0.68, 31.37], [-9.81, 5.29, 29.72], [-9.81, 1.67, 52.8], [-8.1, 0.79, 51.14], [-9.82, 1.67, 49.48], [-8.11, 0.79, 46.13], [-9.83, 1.68, 44.47], [-8.11, 0.8, 42.81], [-9.83, 1.68, 39.56], [-8.11, 0.8, 37.9], [-9.83, 1.68, 36.23], [-8.1, 2.54, 33.03], [-9.82, 3.42, 31.37], [-8.09, 2.53, 29.71], [-13.25, 1.67, 52.8], [-11.54, 0.79, 51.14], [-13.26, 1.67, 49.48], [-11.55, 0.79, 46.13], [-13.27, 1.68, 44.47], [-11.55, 0.8, 42.81], [-13.27, 1.68, 39.56], [-11.55, 0.8, 37.9], [-13.27, 1.68, 36.23], [-11.54, 2.54, 33.02], [-13.27, 3.42, 31.37], [-11.54, 2.54, 29.72]], "relaxed_positions_A": [[-7.79, 5.0, 7.68], [-8.26, 2.26, 7.68], [-9.04, 0.72, 8.47], [-7.01, 3.47, 8.47], [-5.99, 1.84, 9.13], [-5.48, 4.58, 9.13], [-7.78, 3.35, 10.26], [-8.27, 0.6, 10.26], [-9.19, 4.5, 10.97], [-6.86, 1.75, 10.97], [-5.98, 0.16, 11.73], [-5.48, 2.9, 11.73], [-7.78, 1.68, 12.74], [-8.27, 4.43, 12.74], [-9.17, 2.84, 13.51], [-6.88, 0.09, 13.51], [-5.97, 4.0, 14.27], [-5.49, 1.25, 14.27], [-7.78, 0.01, 15.27], [-8.27, 2.76, 15.27], [-9.17, 1.17, 16.03], [-6.88, 3.92, 16.03], [-5.97, 2.33, 16.8], [-5.49, 5.08, 16.8], [-7.78, 3.84, 17.79], [-8.27, 1.1, 17.79], [-9.17, 5.0, 18.56], [-6.88, 2.25, 18.56], [-5.97, 0.66, 19.32], [-5.49, 3.41, 19.32], [-7.78, 2.18, 20.32], [-8.27, 4.92, 20.32], [-9.17, 3.33, 21.09], [-6.88, 0.59, 21.09], [-5.99, 4.48, 21.85], [-5.47, 1.73, 21.85], [-7.77, 0.53, 22.87], [-8.28, 3.28, 22.87], [-9.15, 1.67, 23.64], [-6.9, 4.42, 23.64], [-5.99, 2.81, 24.35], [-5.48, 0.07, 24.35], [-7.76, 4.34, 25.47], [-8.29, 1.58, 25.48], [-9.29, 5.43, 26.13], [-6.77, 2.7, 26.15], [-5.96, 1.16, 26.91], [-5.49, 3.91, 26.91], [-3.21, 5.0, 7.68], [-3.68, 2.26, 7.68], [-4.46, 0.72, 8.47], [-2.42, 3.47, 8.47], [-1.4, 1.84, 9.13], [-0.9, 4.58, 9.13], [-3.2, 3.35, 10.26], [-3.68, 0.6, 10.26], [-4.61, 4.5, 10.97], [-2.27, 1.75, 10.97], [-1.4, 0.16, 11.73], [-0.9, 2.9, 11.73], [-3.2, 1.68, 12.74], [-3.68, 4.43, 12.74], [-4.59, 2.84, 13.51], [-2.29, 0.09, 13.51], [-1.39, 4.0, 14.27], [-0.9, 1.25, 14.27], [-3.2, 0.01, 15.27], [-3.68, 2.76, 15.27], [-4.59, 1.17, 16.03], [-2.29, 3.92, 16.03], [-1.39, 2.33, 16.8], [-0.9, 5.08, 16.8], [-3.2, 3.84, 17.79], [-3.68, 1.1, 17.79], [-4.59, 5.0, 18.56], [-2.29, 2.25, 18.56], [-1.39, 0.66, 19.32], [-0.9, 3.41, 19.32], [-3.2, 2.18, 20.32], [-3.68, 4.92, 20.32], [-4.59, 3.33, 21.09], [-2.29, 0.59, 21.09], [-1.41, 4.48, 21.85], [-0.89, 1.73, 21.85], [-3.18, 0.53, 22.87], [-3.7, 3.28, 22.87], [-4.57, 1.68, 23.64], [-2.31, 4.42, 23.64], [-1.41, 2.81, 24.34], [-0.88, 0.06, 24.35], [-3.18, 4.33, 25.47], [-3.7, 1.59, 25.46], [-4.7, 5.44, 26.14], [-2.17, 2.69, 26.13], [-1.41, 1.13, 26.89], [-0.9, 3.89, 26.9], [-12.38, 5.0, 7.68], [-12.85, 2.26, 7.68], [-13.63, 0.72, 8.47], [-11.6, 3.47, 8.47], [-10.57, 1.84, 9.13], [-10.07, 4.58, 9.13], [-12.37, 3.35, 10.26], [-12.86, 0.6, 10.26], [-0.02, 4.5, 10.97], [-11.45, 1.75, 10.97], [-10.57, 0.16, 11.73], [-10.07, 2.9, 11.73], [-12.37, 1.68, 12.74], [-12.85, 4.43, 12.74], [0.0, 2.84, 13.51], [-11.47, 0.09, 13.51], [-10.56, 4.0, 14.27], [-10.08, 1.25, 14.27], [-12.37, 0.01, 15.27], [-12.85, 2.76, 15.27], [0.0, 1.17, 16.03], [-11.47, 3.92, 16.03], [-10.56, 2.33, 16.8], [-10.08, 5.08, 16.8], [-12.37, 3.84, 17.79], [-12.85, 1.1, 17.79], [0.0, 5.0, 18.56], [-11.47, 2.25, 18.56], [-10.56, 0.66, 19.32], [-10.08, 3.41, 19.32], [-12.37, 2.18, 20.32], [-12.85, 4.92, 20.32], [0.0, 3.33, 21.09], [-11.47, 0.59, 21.09], [-10.58, 4.48, 21.85], [-10.06, 1.73, 21.85], [-12.35, 0.53, 22.87], [-12.87, 3.27, 22.87], [-13.74, 1.67, 23.64], [-11.49, 4.42, 23.64], [-10.58, 2.81, 24.35], [-10.06, 0.06, 24.34], [-12.35, 4.33, 25.48], [-12.88, 1.59, 25.48], [-0.11, 5.44, 26.15], [-11.35, 2.68, 26.15], [-10.58, 1.12, 26.89], [-10.05, 3.86, 26.89], [-1.21, 4.57, 52.88], [-13.26, 3.68, 51.22], [-1.22, 4.57, 49.56], [-13.27, 3.69, 46.21], [-1.23, 4.58, 44.55], [-13.27, 3.69, 42.89], [-1.23, 4.58, 39.64], [-13.27, 3.69, 37.98], [-1.23, 4.58, 36.31], [-13.26, 5.29, 32.98], [-1.23, 0.67, 31.33], [-13.27, 5.29, 29.66], [-4.65, 4.57, 52.88], [-2.94, 3.68, 51.22], [-4.66, 4.57, 49.56], [-2.95, 3.69, 46.21], [-4.67, 4.58, 44.55], [-2.95, 3.69, 42.89], [-4.67, 4.58, 39.64], [-2.95, 3.69, 37.98], [-4.67, 4.58, 36.31], [-2.94, 5.29, 33.0], [-4.67, 0.67, 31.35], [-2.96, 5.28, 29.67], [-2.93, 1.82, 52.88], [-1.22, 0.94, 51.22], [-2.94, 1.82, 49.56], [-1.23, 0.95, 46.21], [-2.95, 1.83, 44.55], [-1.23, 0.95, 42.89], [-2.95, 1.83, 39.64], [-1.23, 0.95, 37.98], [-2.95, 1.83, 36.31], [-1.22, 2.54, 33.0], [-2.95, 3.42, 31.35], [-1.24, 2.54, 29.68], [-8.09, 4.57, 52.88], [-6.38, 3.68, 51.22], [-8.1, 4.57, 49.56], [-6.39, 3.69, 46.21], [-8.11, 4.58, 44.55], [-6.39, 3.69, 42.89], [-8.11, 4.58, 39.64], [-6.39, 3.69, 37.98], [-8.11, 4.58, 36.31], [-6.39, 5.28, 33.01], [-8.1, 0.68, 31.34], [-6.39, 5.28, 29.69], [-6.37, 1.82, 52.88], [-4.66, 0.94, 51.22], [-6.38, 1.82, 49.56], [-4.67, 0.95, 46.21], [-6.39, 1.83, 44.55], [-4.67, 0.95, 42.89], [-6.39, 1.83, 39.64], [-4.67, 0.95, 37.98], [-6.39, 1.83, 36.31], [-4.66, 2.54, 33.01], [-6.38, 3.42, 31.34], [-4.66, 2.53, 29.68], [-11.53, 4.57, 52.88], [-9.82, 3.68, 51.22], [-11.54, 4.57, 49.56], [-9.83, 3.69, 46.21], [-11.55, 4.58, 44.55], [-9.83, 3.69, 42.89], [-11.55, 4.58, 39.64], [-9.83, 3.69, 37.98], [-11.55, 4.58, 36.31], [-9.83, 5.29, 32.99], [-11.54, 0.68, 31.31], [-9.81, 5.29, 29.67], [-9.81, 1.82, 52.88], [-8.1, 0.94, 51.22], [-9.82, 1.82, 49.56], [-8.11, 0.95, 46.21], [-9.83, 1.83, 44.55], [-8.11, 0.95, 42.89], [-9.83, 1.83, 39.64], [-8.11, 0.95, 37.98], [-9.83, 1.83, 36.31], [-8.11, 2.54, 32.99], [-9.82, 3.42, 31.32], [-8.09, 2.54, 29.66], [-13.25, 1.82, 52.88], [-11.54, 0.94, 51.22], [-13.26, 1.82, 49.56], [-11.55, 0.95, 46.21], [-13.27, 1.83, 44.55], [-11.55, 0.95, 42.89], [-13.27, 1.83, 39.64], [-11.55, 0.95, 37.98], [-13.26, 1.83, 36.31], [-11.55, 2.54, 32.98], [-13.27, 3.43, 31.32], [-11.55, 2.55, 29.66]], "largest_force_eV_per_A": 0.066}, "notes_on_the_results": {"warnings": ["The joined cell has rearranged, moving an atom of Se in WSe₂ by 1.6 Å, and another search could end elsewhere.", "Alone, the slab of WSe₂ has rearranged, moving an atom of Se by 1.7 Å, much as in the joined cell. Its bare levels are that slab's, and the work is measured against it."]}, "run_times": ["structure search with the learned potential PET-MAD and D3 (240 atoms): 385 s on 16 vCPUs (AMD EPYC).", "r²SCAN+rVV10 potentials and edges of a bulk crystal in our DFT code, 2 runs (6 atoms): 3 to 6 s each on 16 vCPUs (AMD EPYC).", "HSE06 band edges of a bulk crystal in our DFT code, 2 runs (6 atoms): 5 to 15 s each on 16 vCPUs (AMD EPYC, Intel Xeon).", "r²SCAN+rVV10 relaxation of a slab in our DFT code, 3 runs (96 to 240 atoms): 135 to 1,397 s each on 16 vCPUs (AMD EPYC).", "r²SCAN+rVV10 single point of a slab in our DFT code, 3 runs (96 to 240 atoms): 82 to 365 s each on 16 vCPUs (AMD EPYC, Intel Xeon)."]}